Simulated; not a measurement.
{"series": "Selective deposition: Ru(tmm)(CO)₃ [tricarbonyl(trimethylenemethane)ruthenium] on a layer of BuSH [butanethiol] on each surface", "what_changes": "the surface", "about": "These values are gathered from the members' own records, and the series may have further members that aren't given here. A pair of members is compared in the methods that have both. The methods disagree on it if two put it in opposite orders, each by more than any stated margin, and it's otherwise too close to tell if one is within that margin. Signs are counted likewise. A percentage is null where the mean size is within the margin. Agreement between methods doesn't show that they're right.", "quantities": [{"quantity": "the whole precursor's adsorption energy on the full layer, in eV", "methods_and_checks": ["Plane-wave PAW DFT on slabs in the DFT code. Learned potentials proposed the structures, r²SCAN+rVV10 converged them, and any other method is a single point on those. Energies have no zero-point terms. Each member has the fastest of its searched reactions, by transition-state theory at 250 °C and 10 Pa, so the sort can change along the series. A product can fall back until its by-product leaves, or until a further step uses it up, which is assumed to take a second. An H atom that splits off an arriving molecule on a metal is assumed not to return. The layer is one packing in a small periodic cell, on an ideal slab, and a missing molecule repeats in every cell. A real layer has a range of gaps, and boundaries and dirt, and can spread aside to make room. A co-reactant can also change it, as by hydrolysing a silane's remaining ligands. So these numbers don't say whether a real film grows. No barrier in a layer has been checked against a measurement. Forty cases on layers were searched again, from another seed and with twice the effort. In r²SCAN+rVV10, 76 bound states moved by 0.06 eV on average (5% of the binding), and three were lower by 0.2 to 0.9 eV. 126 reactions' tops moved by 0.15 eV (13% of their mean distance from the gas's level): 12 were lower by 0.2 to 1.3 eV, and 14 higher by 0.2 to 1.0. So the fastest rate at 250 °C moved over a hundredfold on 17 of 75 faces. Both searches share their potentials and their rules for sites, and can miss the same path. These are calculated steps on ideal slabs, and no forecast of whether or where a film grows, even where the methods agree. A rule that we built on such steps called 22 of 50 published cases of selective deposition rightly (44%), where always saying “no selectivity” gets 25."], "members": [{"member": "Mo(110), with half a layer of O in threefold hollows (2×1)", "r²SCAN+rVV10": -0.56, "rev-vdW-DF2": -0.48, "optB88-vdW": -0.73}, {"member": "Ru(0001), with a quarter layer of O in hcp hollows (2×2)", "r²SCAN+rVV10": -0.44, "rev-vdW-DF2": -0.29, "optB88-vdW": -0.52}, {"member": "Si(100)-(2×1), with one NH₂ and one H on each dimer, and every NH₂ on the same side of the row", "r²SCAN+rVV10": -0.47, "rev-vdW-DF2": -0.41, "optB88-vdW": -0.61, "HSE06-D3(BJ)": -0.48}, {"member": "aminated monoclinic HfO₂(001), with 3.8 bridging NH₂ and 3.8 bridging OH per nm²", "r²SCAN+rVV10": -0.43, "rev-vdW-DF2": -0.33, "optB88-vdW": -0.55, "HSE06-D3(BJ)": -0.41, "ωB97M-V": -0.48}, {"member": "amorphous HfO₂ with 6.7 F per nm²", "r²SCAN+rVV10": -0.69, "rev-vdW-DF2": -0.6, "optB88-vdW": -0.88, "HSE06-D3(BJ)": -0.69, "ωB97M-V": -0.76}, {"member": "amorphous HfO₂ with 6.7 OH per nm²", "r²SCAN+rVV10": -0.7, "rev-vdW-DF2": -0.55, "HSE06-D3(BJ)": -0.7, "ωB97M-V": -0.79}, {"member": "amorphous InGaZnO₄ with 6.9 OH per nm²", "r²SCAN+rVV10": -0.54, "rev-vdW-DF2": -0.48, "optB88-vdW": -0.74, "HSE06-D3(BJ)": -0.53}, {"member": "amorphous Ta₂O₅ with 4.7 OH per nm²", "r²SCAN+rVV10": -0.69, "rev-vdW-DF2": -0.55, "optB88-vdW": -0.85, "HSE06-D3(BJ)": -0.68}, {"member": "bare CoSi₂(111), ending in a Si–Co–Si trilayer", "r²SCAN+rVV10": -0.5, "rev-vdW-DF2": -0.39, "optB88-vdW": -0.66}, {"member": "bare Mo(110)", "r²SCAN+rVV10": -0.38, "rev-vdW-DF2": -0.3, "optB88-vdW": -0.48}, {"member": "bare Pt(111)", "r²SCAN+rVV10": -0.43, "rev-vdW-DF2": -0.33, "optB88-vdW": -0.54}, {"member": "bare Ru(0001)", "r²SCAN+rVV10": -0.4, "rev-vdW-DF2": -0.31, "optB88-vdW": -0.5}, {"member": "bare TiC(100)", "r²SCAN+rVV10": -0.63, "rev-vdW-DF2": -0.52, "optB88-vdW": -0.8}, {"member": "bare W(110)", "r²SCAN+rVV10": -0.33, "rev-vdW-DF2": -0.26, "optB88-vdW": -0.42}, {"member": "bare amorphous HfO₂", "r²SCAN+rVV10": -1.16, "rev-vdW-DF2": -0.91, "optB88-vdW": -1.22, "HSE06-D3(BJ)": -1.23, "ωB97M-V": -1.18}, {"member": "hydroxylated monoclinic HfO₂(-111), with 2.3 terminal OH and 2.3 bridging OH per nm²", "r²SCAN+rVV10": -0.5, "rev-vdW-DF2": -0.4, "optB88-vdW": -0.65, "HSE06-D3(BJ)": -0.49, "ωB97M-V": -0.57}, {"member": "hydroxylated monoclinic ZrO₂(-111), with 4.5 bridging OH per nm²", "r²SCAN+rVV10": -0.83, "rev-vdW-DF2": -0.63, "optB88-vdW": -0.95, "HSE06-D3(BJ)": -0.9, "ωB97M-V": -1.01}]}, {"quantity": "the energy of the fastest reaction's top on the full layer, from the reactants, in eV"}, {"quantity": "the whole precursor's adsorption energy on the layer with one molecule missing, in eV", "methods_and_checks": ["Plane-wave PAW DFT on slabs in the DFT code. Learned potentials proposed the structures, r²SCAN+rVV10 converged them, and any other method is a single point on those. Energies have no zero-point terms. Each member has the fastest of its searched reactions, by transition-state theory at 250 °C and 10 Pa, so the sort can change along the series. A product can fall back until its by-product leaves, or until a further step uses it up, which is assumed to take a second. An H atom that splits off an arriving molecule on a metal is assumed not to return. The layer is one packing in a small periodic cell, on an ideal slab, and a missing molecule repeats in every cell. A real layer has a range of gaps, and boundaries and dirt, and can spread aside to make room. A co-reactant can also change it, as by hydrolysing a silane's remaining ligands. So these numbers don't say whether a real film grows. No barrier in a layer has been checked against a measurement. Forty cases on layers were searched again, from another seed and with twice the effort. In r²SCAN+rVV10, 76 bound states moved by 0.06 eV on average (5% of the binding), and three were lower by 0.2 to 0.9 eV. 126 reactions' tops moved by 0.15 eV (13% of their mean distance from the gas's level): 12 were lower by 0.2 to 1.3 eV, and 14 higher by 0.2 to 1.0. So the fastest rate at 250 °C moved over a hundredfold on 17 of 75 faces. Both searches share their potentials and their rules for sites, and can miss the same path. These are calculated steps on ideal slabs, and no forecast of whether or where a film grows, even where the methods agree. A rule that we built on such steps called 22 of 50 published cases of selective deposition rightly (44%), where always saying “no selectivity” gets 25."], "members": [{"member": "Mo(110), with half a layer of O in threefold hollows (2×1)", "r²SCAN+rVV10": -0.47, "rev-vdW-DF2": -0.38, "optB88-vdW": -0.63}, {"member": "Ru(0001), with a quarter layer of O in hcp hollows (2×2)", "r²SCAN+rVV10": -0.47, "rev-vdW-DF2": -0.32, "optB88-vdW": -0.53}, {"member": "Si(100)-(2×1), with one NH₂ and one H on each dimer, and every NH₂ on the same side of the row", "r²SCAN+rVV10": -0.6, "rev-vdW-DF2": -0.55, "optB88-vdW": -0.82, "HSE06-D3(BJ)": -0.6}, {"member": "aminated monoclinic HfO₂(001), with 3.8 bridging NH₂ and 3.8 bridging OH per nm²", "r²SCAN+rVV10": -0.82, "rev-vdW-DF2": -0.7, "optB88-vdW": -1.03, "HSE06-D3(BJ)": -0.9, "ωB97M-V": -0.95}, {"member": "amorphous HfO₂ with 6.7 F per nm²", "r²SCAN+rVV10": -0.78, "rev-vdW-DF2": -0.64, "optB88-vdW": -0.95, "HSE06-D3(BJ)": -0.77, "ωB97M-V": -0.85}, {"member": "amorphous HfO₂ with 6.7 OH per nm²", "r²SCAN+rVV10": -0.68, "rev-vdW-DF2": -0.59, "optB88-vdW": -0.85, "HSE06-D3(BJ)": -0.73, "ωB97M-V": -0.76}, {"member": "amorphous InGaZnO₄ with 6.9 OH per nm²", "r²SCAN+rVV10": -0.49, "rev-vdW-DF2": -0.42, "optB88-vdW": -0.65, "HSE06-D3(BJ)": -0.49}, {"member": "amorphous Ta₂O₅ with 4.7 OH per nm²", "r²SCAN+rVV10": -0.98, "rev-vdW-DF2": -0.9, "optB88-vdW": -1.25, "HSE06-D3(BJ)": -1.09, "ωB97M-V": -1.05}, {"member": "bare CoSi₂(111), ending in a Si–Co–Si trilayer", "r²SCAN+rVV10": -0.66, "rev-vdW-DF2": -0.58, "optB88-vdW": -0.86}, {"member": "bare Mo(110)", "r²SCAN+rVV10": -0.34, "rev-vdW-DF2": -0.34, "optB88-vdW": -0.56}, {"member": "bare Pt(111)", "r²SCAN+rVV10": -0.57, "rev-vdW-DF2": -0.52, "optB88-vdW": -0.8}, {"member": "bare Ru(0001)", "r²SCAN+rVV10": -0.52, "rev-vdW-DF2": -0.46, "optB88-vdW": -0.69}, {"member": "bare TiC(100)", "r²SCAN+rVV10": -1.62, "rev-vdW-DF2": -1.39, "optB88-vdW": -1.5}, {"member": "bare W(110)", "r²SCAN+rVV10": -0.59, "rev-vdW-DF2": -0.47, "optB88-vdW": -0.74}, {"member": "hydroxylated monoclinic HfO₂(-111), with 2.3 terminal OH and 2.3 bridging OH per nm²", "r²SCAN+rVV10": -0.87, "rev-vdW-DF2": -0.75, "optB88-vdW": -1.1, "HSE06-D3(BJ)": -0.89, "ωB97M-V": -0.98}, {"member": "hydroxylated monoclinic ZrO₂(-111), with 4.5 bridging OH per nm²", "r²SCAN+rVV10": -0.96, "rev-vdW-DF2": -0.82, "optB88-vdW": -1.14, "HSE06-D3(BJ)": -1.04, "ωB97M-V": -1.06}]}, {"quantity": "the energy of the fastest reaction's top on the layer with one molecule missing, from the reactants, in eV"}]}